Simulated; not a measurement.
{"series": "Cu at the grain boundaries of Ni (fcc)", "what_changes": "the boundary", "about": "These values are gathered from the members' own records, and the series may have further members that aren't given here. A pair of members is compared in the methods that have both. The methods disagree on it if two put it in opposite orders, each by more than any stated margin, and it's otherwise too close to tell if one is within that margin. Signs are counted likewise. A percentage is null where the mean size is within the margin. Agreement between methods doesn't show that they're right.", "quantities": [{"quantity": "segregation energy, in eV: the guest's lowest form at the boundary less its lowest in the bulk, so negative where it's bound", "methods_and_checks": ["In our tests on 14 cases in metals, twice the area moved the lowest segregation energy by 0.04 eV on average (6% of the mean size, and at most 0.20 eV), and the change in the work of separation by 0.05 eV on average (5% of the mean size, and at most 0.39 eV). Harder searches on other potentials found a form over 0.05 eV lower, in the bulk or at the boundary, in none of 40 random cases, and on the faces in 1 of 40. This sort missed its lab check, of segregation energies in metals. Differences between guests' enthalpies in one metal were off by 0.43 eV, or 139% of their measured size. The median of three of our higher-energy boundaries stood for a polycrystal. Ours is the lowest site's energy at 0 K, while a measurement is made hot, and averages over many sites."], "members": [{"member": "Σ9 (221)[1-10] symmetric tilt boundary"}, {"member": "Σ5 (310)[001] symmetric tilt boundary"}, {"member": "Σ5 (210)[001] symmetric tilt boundary"}]}, {"quantity": "change in the ideal work of separation, in eV for each guest, when the boundary is parted into two free faces, with the guest in its lowest form on or just under either face", "methods_and_checks": ["In our tests on 14 cases in metals, twice the area moved the lowest segregation energy by 0.04 eV on average (6% of the mean size, and at most 0.20 eV), and the change in the work of separation by 0.05 eV on average (5% of the mean size, and at most 0.39 eV). Harder searches on other potentials found a form over 0.05 eV lower, in the bulk or at the boundary, in none of 40 random cases, and on the faces in 1 of 40. This sort passed its lab check, of the sign of a guest's effect on cohesion in metals. Most of those measurements are loose, and the size of the change is unchecked."], "members": [{"member": "Σ9 (221)[1-10] symmetric tilt boundary"}, {"member": "Σ5 (310)[001] symmetric tilt boundary"}, {"member": "Σ5 (210)[001] symmetric tilt boundary"}]}]}